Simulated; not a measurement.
{"series": "The 180° wall on (010), with the tetragonal pattern kept and the polar layers in register, moving so that each oxygen stays within its own tetrahedron of cations, with Y in place of a cation paired with a vacancy of O, with a charge of +1, at (0, 0, 0) and (−0.25, −0.25, 0.25) of the non-polar parent's cell, in a supercell of 216 sites", "what_changes": "the crystal", "about": "These values are gathered from the members' own records, and the series may have further members that aren't given here. A pair of members is compared in the methods that have both. The methods disagree on it if two put it in opposite orders, each by more than any stated margin, and it's otherwise too close to tell if one is within that margin. Signs are counted likewise. A percentage is null where the mean size is within the margin. Agreement between methods doesn't show that they're right.", "quantities": [{"quantity": "the defect's binding energy to the wall, in eV", "methods_and_checks": ["Plane-wave PAW DFT at 0 K in the DFT code. The structures are r²SCAN+rVV10's, and the other methods are single points on those, scaled to their own lattices. No measured binding energy was found. In cells of 1.5 to 2.25 times the area, those of 54 cases in wurtzites changed on average by 7% of their mean size (one more took another form), three in PbTiO₃ by 27% and nine in HfO₂ by 23%."], "members": [{"member": "HfO₂", "note": "At 3 of its places the flat wall was no minimum, and all or part of it moved with no barrier.", "r²SCAN+rVV10": 1.251, "r²SCAN": 1.118, "PBEsol": 1.154, "LDA": 1.329, "HSE06": 1.126}, {"member": "Hf₀.₅Zr₀.₅O₂ (ordered, in planes that alternate along c)", "note": "At 3 of its places the flat wall was no minimum, and all or part of it moved with no barrier.", "r²SCAN+rVV10": 1.211, "r²SCAN": 1.072, "PBEsol": 1.127, "LDA": 1.315, "HSE06": 1.067}], "agreement": {"margin": 0.02, "all methods": {"on_each_member's_sign": {"agree": 2, "disagree": 0}, "on_each_pair's_order": {"agree": 0, "disagree": 0, "too_close_to_tell": 1}}, "r²SCAN against r²SCAN+rVV10": {"on_each_member's_sign": {"agree": 2, "disagree": 0}, "on_each_pair's_order": {"agree": 1, "disagree": 0}, "mean_difference": -0.136, "mean_absolute_difference_as_percent_of_the_mean_size": 11.0, "mean_absolute_difference_in_changes_between_members_as_percent_of_their_mean_size": 15.0}, "PBEsol against r²SCAN+rVV10": {"on_each_member's_sign": {"agree": 2, "disagree": 0}, "on_each_pair's_order": {"agree": 1, "disagree": 0}, "mean_difference": -0.0905, "mean_absolute_difference_as_percent_of_the_mean_size": 7.4, "mean_absolute_difference_in_changes_between_members_as_percent_of_their_mean_size": 32.5}, "LDA against r²SCAN+rVV10": {"on_each_member's_sign": {"agree": 2, "disagree": 0}, "on_each_pair's_order": {"agree": 0, "disagree": 0, "too_close_to_tell": 1}, "mean_difference": 0.091, "mean_absolute_difference_as_percent_of_the_mean_size": 7.4, "mean_absolute_difference_in_changes_between_members_as_percent_of_their_mean_size": 65.0}, "HSE06 against r²SCAN+rVV10": {"on_each_member's_sign": {"agree": 2, "disagree": 0}, "on_each_pair's_order": {"agree": 1, "disagree": 0}, "mean_difference": -0.135, "mean_absolute_difference_as_percent_of_the_mean_size": 10.9, "mean_absolute_difference_in_changes_between_members_as_percent_of_their_mean_size": 47.5}}}, {"quantity": "the highest climb to pass the defect, in the harder direction, less the clean wall's barrier, in eV", "methods_and_checks": ["Plane-wave PAW DFT at 0 K in the DFT code. The structures are r²SCAN+rVV10's, and the other methods are single points on those, scaled to their own lattices. These barriers are for a periodic cell, and none has been checked against a measurement. In AlN eight defects' effects on one changed by 100% of their mean size, on average, in a cell of twice the area."], "members": [{"member": "HfO₂", "note": "At 3 of its places the flat wall was no minimum, and all or part of it moved with no barrier. The wall rested on only one side of the defect, so no band passes it, and the highest climb is only an estimate from the clean barrier. Switching carries one part of the defect along, and a wall that leaves it behind wasn't calculated. The LDA's value may leave out a well halfway through the step.", "r²SCAN+rVV10": 1.361, "r²SCAN": 1.225, "PBEsol": 1.252, "LDA": 1.427, "HSE06": 1.198}, {"member": "Hf₀.₅Zr₀.₅O₂ (ordered, in planes that alternate along c)", "note": "At 3 of its places the flat wall was no minimum, and all or part of it moved with no barrier. The wall rested on only one side of the defect, so no band passes it, and the highest climb is only an estimate from the clean barrier. Switching carries one part of the defect along, and a wall that leaves it behind wasn't calculated. The LDA's value may leave out a well halfway through the step.", "r²SCAN+rVV10": 1.279, "r²SCAN": 1.147, "PBEsol": 1.19, "LDA": 1.368, "HSE06": 1.114}], "agreement": {"margin": 0.02, "all methods": {"on_each_member's_sign": {"agree": 2, "disagree": 0}, "on_each_pair's_order": {"agree": 1, "disagree": 0}}, "r²SCAN against r²SCAN+rVV10": {"on_each_member's_sign": {"agree": 2, "disagree": 0}, "on_each_pair's_order": {"agree": 1, "disagree": 0}, "mean_difference": -0.134, "mean_absolute_difference_as_percent_of_the_mean_size": 10.2, "mean_absolute_difference_in_changes_between_members_as_percent_of_their_mean_size": 4.9}, "PBEsol against r²SCAN+rVV10": {"on_each_member's_sign": {"agree": 2, "disagree": 0}, "on_each_pair's_order": {"agree": 1, "disagree": 0}, "mean_difference": -0.099, "mean_absolute_difference_as_percent_of_the_mean_size": 7.5, "mean_absolute_difference_in_changes_between_members_as_percent_of_their_mean_size": 24.4}, "LDA against r²SCAN+rVV10": {"on_each_member's_sign": {"agree": 2, "disagree": 0}, "on_each_pair's_order": {"agree": 1, "disagree": 0}, "mean_difference": 0.0775, "mean_absolute_difference_as_percent_of_the_mean_size": 5.9, "mean_absolute_difference_in_changes_between_members_as_percent_of_their_mean_size": 28.0}, "HSE06 against r²SCAN+rVV10": {"on_each_member's_sign": {"agree": 2, "disagree": 0}, "on_each_pair's_order": {"agree": 1, "disagree": 0}, "mean_difference": -0.164, "mean_absolute_difference_as_percent_of_the_mean_size": 12.4, "mean_absolute_difference_in_changes_between_members_as_percent_of_their_mean_size": 2.4}}}]}